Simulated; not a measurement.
{"material": "amorphous Si₇₆Y₁₄Al₁₀ oxide", "family": "silicate, aluminate and oxynitride glasses", "design": {"Al": 10, "Mg": 0, "Sr": 0, "La": 0, "Y": 14, "Sc": 0, "Ta": 0, "Ti": 0, "nitrogen": 0}, "nominal_atomic_percent": {"Si": 26.39, "Y": 4.86, "Al": 3.47, "O": 65.28}, "method": "One small cell of this glass, which a learned potential quenched from the melt. r²SCAN in the DFT code relaxed the atoms without spin, in a cell whose volume the potential had set, and HSE06 was run on the result. A gap lies between a cell's highest filled and lowest empty levels at Γ, so tail and defect states count. The formation energy is from the elements' crystals and O₂ and N₂ molecules, with no correction. The quench is many orders of magnitude faster than any real melt's, and the glass has no hydrogen or pores, so a deposited film may be denser or lighter. This composition may crystallise or unmix when it is really melted.", "check_against_measurements": "None of these values has been checked against measurements.", "atoms_in_the_cell": {"Al": 2, "O": 51, "Si": 21, "Y": 4}, "shows_crystalline_order": false, "formation_energy_ev_per_atom": -3.024, "r2scan_gap_ev": 5.027, "hse06_gap_ev": 6.114, "relaxation": {"converged": true, "steps": 7, "energy_change_ev": -0.097, "largest_force_left_ev_per_angstrom": 0.036}, "structure_from_the_learned_potential": {"cubic_cell_side_angstrom": 10.475, "positions_angstrom": {"Al": [[5.747, 6.805, 8.982], [5.17, 3.87, 8.182]], "O": [[2.51, 3.0, 10.251], [4.057, 7.644, 6.686], [5.337, 2.277, 7.35], [7.389, 7.652, 2.157], [9.113, 5.032, 4.491], [7.501, 5.194, 1.786], [4.272, 6.876, 9.902], [0.177, 6.12, 8.886], [5.165, 3.74, 10.021], [7.08, 3.601, 8.377], [3.089, 5.453, 5.79], [9.476, 6.724, 0.723], [5.622, 9.602, 5.775], [9.509, 2.515, 4.461], [10.475, 0.57, 9.074], [5.035, 0.51, 3.374], [1.539, 1.698, 2.421], [3.591, 7.558, 1.874], [1.71, 9.293, 2.816], [0.483, 0.092, 0.961], [9.488, 3.956, 9.808], [8.622, 10.453, 4.855], [8.508, 9.866, 0.062], [3.861, 8.765, 4.147], [10.042, 3.856, 2.253], [5.523, 6.058, 4.997], [8.347, 7.031, 5.674], [0.522, 6.355, 5.869], [9.243, 4.885, 7.165], [2.57, 1.667, 7.928], [6.203, 8.26, 7.994], [7.834, 1.809, 6.474], [8.275, 1.905, 0.677], [4.473, 2.466, 1.639], [3.447, 0.523, 5.583], [1.129, 4.331, 4.384], [4.109, 9.992, 7.914], [1.616, 9.895, 7.209], [3.362, 0.124, 1.31], [10.351, 1.195, 6.499], [7.139, 0.966, 8.931], [5.373, 5.629, 7.598], [3.606, 4.983, 1.222], [9.504, 9.3, 7.493], [1.709, 6.554, 0.428], [3.446, 4.139, 8.089], [0.31, 8.513, 9.88], [7.098, 6.39, 10.036], [0.886, 3.617, 8.18], [2.008, 6.847, 3.816], [6.041, 0.43, 0.866]], "Si": [[6.888, 2.095, 7.743], [2.936, 0.341, 7.13], [9.46, 5.868, 5.9], [9.08, 1.367, 5.491], [1.828, 0.207, 1.961], [0.297, 6.952, 10.247], [4.958, 8.876, 7.156], [7.45, 0.651, 0.048], [10.131, 3.861, 3.831], [10.106, 9.913, 10.208], [4.504, 6.132, 6.221], [1.736, 5.733, 4.961], [7.863, 6.64, 1.013], [4.479, 10.156, 4.649], [3.902, 3.543, 0.559], [2.771, 8.099, 3.153], [3.323, 6.513, 0.663], [2.356, 3.117, 8.553], [0.128, 10.448, 7.523], [4.75, 0.859, 1.786], [10.149, 4.635, 8.506]], "Y": [[7.428, 3.863, 0.071], [0.14, 2.483, 0.811], [7.88, 9.053, 6.261], [7.216, 6.219, 3.779]]}}, "structure_relaxed_by_dft": {"cubic_cell_side_angstrom": 10.475, "positions_angstrom": {"Al": [[5.739, 6.83, 8.993], [5.174, 3.882, 8.172]], "O": [[2.489, 2.985, 10.225], [4.02, 7.685, 6.718], [5.355, 2.303, 7.322], [7.388, 7.632, 2.181], [9.16, 5.02, 4.466], [7.521, 5.179, 1.767], [4.264, 6.856, 9.908], [0.124, 6.13, 8.864], [5.157, 3.706, 10.01], [7.07, 3.64, 8.37], [3.121, 5.461, 5.808], [9.466, 6.718, 0.737], [5.609, 9.623, 5.786], [9.55, 2.502, 4.467], [10.458, 0.556, 9.07], [5.025, 0.531, 3.384], [1.539, 1.666, 2.439], [3.574, 7.525, 1.868], [1.701, 9.272, 2.82], [0.487, 0.086, 0.95], [9.485, 3.947, 9.802], [8.623, 10.462, 4.873], [8.5, 9.865, 0.05], [3.883, 8.766, 4.112], [10.118, 3.856, 2.267], [5.516, 6.197, 4.999], [8.366, 7.004, 5.638], [0.539, 6.343, 5.882], [9.248, 4.856, 7.135], [2.541, 1.679, 7.9], [6.186, 8.303, 8.01], [7.868, 1.805, 6.514], [8.275, 1.896, 0.718], [4.442, 2.443, 1.624], [3.405, 0.491, 5.566], [1.177, 4.323, 4.408], [4.111, 10.043, 7.926], [1.616, 9.875, 7.222], [3.359, 0.08, 1.334], [10.382, 1.19, 6.5], [7.119, 1.032, 8.971], [5.37, 5.658, 7.593], [3.571, 4.954, 1.201], [9.493, 9.302, 7.468], [1.69, 6.537, 0.4], [3.453, 4.15, 8.091], [0.292, 8.51, 9.875], [7.092, 6.417, 10.043], [0.888, 3.647, 8.149], [2.033, 6.842, 3.841], [6.039, 0.431, 0.882]], "Si": [[6.895, 2.133, 7.749], [2.922, 0.348, 7.126], [9.476, 5.851, 5.879], [9.101, 1.367, 5.515], [1.818, 0.182, 1.966], [0.266, 6.943, 10.241], [4.944, 8.913, 7.174], [7.453, 0.658, 0.064], [10.193, 3.843, 3.843], [10.1, 9.91, 10.209], [4.507, 6.197, 6.23], [1.762, 5.731, 4.986], [7.855, 6.634, 1.019], [4.472, 10.16, 4.649], [3.888, 3.519, 0.537], [2.775, 8.09, 3.149], [3.297, 6.485, 0.656], [2.355, 3.137, 8.528], [0.128, 10.44, 7.524], [4.731, 0.842, 1.787], [10.129, 4.63, 8.496]], "Y": [[7.427, 3.828, 0.068], [0.173, 2.467, 0.842], [7.892, 9.03, 6.229], [7.218, 6.175, 3.759]]}}, "run_times": ["a learned potential's quench at 7 K/ps in LAMMPS, 4 melts to a run, 4 runs (398 to 400 atoms): 3,426 to 4,750 s each on 4 vCPUs (AMD EPYC).", "a learned potential's quench of 6 small cells in LAMMPS (78 atoms): 223 s on 4 vCPUs (AMD EPYC).", "r²SCAN relaxation, 6 runs (78 to 83 atoms): 23 to 88 s each on 16 vCPUs (AMD EPYC, Intel Xeon).", "r²SCAN single point, 6 runs (78 to 83 atoms): 5 to 11 s each on 16 vCPUs (AMD EPYC).", "HSE06 single point, 6 runs (78 to 83 atoms): 12 to 55 s each on 16 vCPUs (AMD EPYC, Intel Xeon)."]}